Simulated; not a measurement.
{"formula": "Fr3IrH6", "space_group": "Fm-3m", "property": "relaxed structure and formation energy", "method": {"name": "r²SCAN", "program": "dft", "known_error": "On compounds other than oxides and halides in our tests, it missed measured formation enthalpies by 0.06 eV per atom and volumes by 1.6% on average."}, "notes": ["A learned potential took the relaxation's first steps, and DFT finished it. No distortion of lower symmetry was looked for, except any that an order of spins or orbitals brings, so the crystal may be unstable against one.", "The values with spin–orbit coupling rest on a further run, with no atom moved. All the others leave it out.", "The hull is built from a list of measured and predicted phases of these elements, in the same method. Most of those were relaxed by a learned potential and then loosely by DFT, which in a few left the potential's cell as it was.", "The formation energy leaves out zero-point energy, which matters with so much hydrogen.", "A label such as Fr1 counts that element's sites, in the structure's order.", "The formation energy is relative to bcc Fr (a calculated form, as the solid has never been made), fcc Ir and H₂ molecules.", "Our list of phases has no other structure of this formula, so none was compared.", "Nearly all the compounds of Fr from which the hull is built are copies of like elements' compounds, so a missing competing phase is likelier than usual.", "Francium has no stable isotope, so this crystal is radioactive.", "The gap in r²SCAN is typically 20 to 30% too narrow, by our tests.", "With spin–orbit coupling a gap in r²SCAN is usually too narrow, so it needn't be nearer the real one than the gap without."], "values": {"formation_energy_eV_per_atom": -0.39, "energy_above_hull_meV_per_atom": 0, "band_gap_eV": 3.17, "gap_is_direct": true, "least_direct_gap_eV": 3.17, "density_g_per_cm3": 7.2, "volume_Å3_per_atom": 20.01, "magnetic_order": "none", "formation_energy_with_spin_orbit_eV_per_atom": -0.394, "band_gap_with_spin_orbit_eV": 2.89, "least_direct_gap_with_spin_orbit_eV": 2.89, "dimensions_of_bonding": 3, "is_polar": false, "nearest_neighbours_Å": {"Ir–H": 1.68, "Fr–H": 2.96}, "neighbours": {"Fr1": "6 H at 2.96 Å [FrH₆ octahedron]", "Fr2": "12 H at 3.34 Å", "Ir": "6 H at 1.68 Å [IrH₆ octahedron]", "H": "1 Ir at 1.68 Å and 5 Fr (1 at 2.96 and 4 at 3.34 Å)"}, "lowest_mixture_of_other_formulas": [{"formula": "Fr4IrH6", "space_group": "R-3c", "share_of_atoms": 0.66, "formation_energy_eV_per_atom": -0.315, "structure_is_by_analogy": true}, {"formula": "Fr3Ir2H9", "space_group": "P6_3/mmc", "share_of_atoms": 0.28, "formation_energy_eV_per_atom": -0.361, "structure_is_by_analogy": true}, {"formula": "H2", "share_of_atoms": 0.06}], "energy_above_that_mixture_meV_per_atom": -81}, "structure": {"cell": {"a": 9.285}, "sites": [["Fr", "4a", 0, 0, 0], ["Fr", "8c", 0.25, 0.25, 0.25], ["Ir", "4b", 0.5, 0.5, 0.5], ["H", "24e", 0.319, 0, 0]], "relaxed_in": "r²SCAN", "before_relaxation": {"source": "a guess, made by putting other elements into another crystal's structure, with its cell estimated from like compounds, by learned potentials and a fit to DFT's volumes", "space_group": "Fm-3m", "cell": {"a": 9.259}, "sites": [["Fr", "4a", 0, 0, 0], ["Fr", "8c", 0.25, 0.25, 0.25], ["Ir", "4b", 0.5, 0.5, 0.5], ["H", "24e", 0.3163, 0, 0]]}}, "notes_on_the_results": {"notes": ["The relaxed crystal is itself among the listed phases, one built by analogy with a form of Cs₃IrH₆.", "No moments survive from a start with parallel spins.", "The band gap is direct, at Γ."]}, "run_times": {"relaxation_and_ground_state": ["The learned potential PET-MAD, first guess at the structure, which DFT may not use (10 atoms): 11 s on 4 vCPUs (AMD EPYC).", "r²SCAN single point, 3 runs (10 atoms): from 5 s (3×3×3 k-mesh) to 13 s (4×4×4 k-mesh, spin-polarised) on 4 vCPUs (Intel Xeon), summing to 26 s.", "r²SCAN relaxation (10 atoms, 4×4×4 k-mesh, 5 steps): 23 s on 4 vCPUs (Intel Xeon).", "r²SCAN single point with band energies, 2 runs (10 atoms, 4×4×4 k-mesh): 5 s (bands at 2 k-points) and 12 s (bands at 32 k-points) on 4 vCPUs (Intel Xeon).", "r²SCAN+SOC single point with band energies (10 atoms, 3×3×3 k-mesh, bands at 7 k-points): 31 s on 4 vCPUs (Intel Xeon).", "r²SCAN+SOC single point with band energies (10 atoms, 3×3×3 k-mesh, with a search for the band edges over many further k-points): 27 s on 16 vCPUs (Intel Xeon).", "Together these used 14 vCPU-minutes."]}}